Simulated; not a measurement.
{"what": "One Kr atom of 25 eV hits bare Si(100), with buckled dimers (p(2×2)), after adding 13.5 F per nm², along the normal, as an ion from a plasma would", "aimed_at": "point 1 of an evenly scattered sequence", "series": "Other records change one of the energy, the projectile, the angle, the aim and the surface.", "method": "Born–Oppenheimer dynamics on r²SCAN forces from plane-wave PAW DFT in VASP, at a cutoff of 400 eV, with the PAW files Si_GW, H_GW, F_GW_new and Kr_GW, the Γ point, Gaussian smearing of 0.08 eV and no dipole correction. Our script moved the atoms by velocity Verlet, with a varying time step. The slab was relaxed in r²SCAN, to forces of 0.04 eV/Å, and starts at rest, with no thermal or zero-point motion. The Kr arrives as a neutral atom with 25 eV far from the surface, and stands for an ion that has been neutralised on its way in. The atoms at the slab's back are on weak springs, with friction and a mass of at least 16 daltons, so that they take up the shock as a deep solid would. Atoms over 6.1 Å to the side of the first contact have a weaker friction, which takes up what would have spread sideways, unless the projectile has touched them or they're off their sites. Spin-polarised states are tried as atoms come loose. They're also tried every 70 steps while a bond is broken. If a trial's state is lower, and the atom or group that gains the moment is loose, that gets the difference back as motion, having been pulled back by too high a state. Otherwise the difference is lost. Whatever comes clear of the slab is taken out of the cell, and its energy is corrected for the rest of its way by calculating it and the slab apart. The run ends 60 fs after the last atom had 1 eV or was on its way out, or at a limit of time or steps. It goes on for up to 510 fs after the hardest collision while a halogen, or a projectile heavier than He, is driven in and most of the energy is potential, since it may then rebound. If a bond has changed, an atom other than H is over 2 Å from its place, or the slab has gained or lost an atom, it's then relaxed with its back held, which is a sudden quench.", "surface": "The slab was cut from the bulk crystal, with 7 atomic layers and an H-capped back. The lowest 2 layers and their H are held. The p(2×2) buckling stands in for the real face's closely related c(4×2). The modified layer is the lowest of 15,369 structures that a search on learned potentials tried, of which r²SCAN+rVV10 in our DFT code relaxed and ranked the best. It needn't be the form that a plasma leaves. For this impact it was repeated sideways, to 2 times the area. The cell is Si₁₁₂F₃₂H₃₂, over 236 Å², and 10.9 Å thick. Here only 64 atoms count as its back, and the rest are free. Before the impact, as judged by distance, 32 of the cell's 32 F atoms are already bonded to the host (as 4 SiF, 8 SiF₂ and 4 SiF₃).", "known_errors": "This is one trajectory, and no yield or mean. The first collision changes smoothly with the aim and the energy, but what leaves and what damage stays can change wholly with a shift of a few tenths of an Å, as a real surface's vibrations would bring. The surface is undamaged, where one under a plasma is soon disordered. The electrons stay in their ground state, so an ion's neutralisation energy and any heating of the electrons are left out. Along the part of its path that lies no more than 1 Å outside the slab, Lindhard and Scharff's formula puts the projectile's loss to them at 1.0 eV (4% of its energy), which is only a rough guide for so slow an atom. The usual cells' sizes and frictions were tested with the learned potential NEP89 and a ZBL repulsion, on 780 impacts of Ar at 25 to 75 eV on 13 surfaces, against cells of about 800 to 1,500 atoms, which for the amorphous ones were wider but no deeper. The projectile's fate was the same in 97%, and the energy that it kept differed by a mean 0.4% of the impact's. Where either cell lost an atom off its top, both lost as many in about 70%. The counts of broken bonds differed by 28% of their mean. This sort of impact hasn't been checked against measurements.", "doubts": ["Some of these results are doubtful; see the notes after them."], "depths": "Depths count down from the host's top, which is the highest atom of its own elements in the slab at rest, outside any loose molecule, and are negative above that. Bonds are judged by distance.", "first_atoms_near_the_line_of_flight_in_r²SCAN": [{"atom": "F", "depth_Å": -0.98, "off_the_line_by_Å": 0.72, "bonded_to": "1 Si", "its_shortest_bond_Å": 1.6, "Bader_charge_e": -0.84}, {"atom": "Si", "depth_Å": 0.19, "off_the_line_by_Å": 1.81, "bonded_to": "3 Si and 1 F", "its_shortest_bond_Å": 1.6, "Bader_charge_e": 0.87}, {"atom": "F", "depth_Å": 0.81, "off_the_line_by_Å": 1.44, "bonded_to": "1 Si", "its_shortest_bond_Å": 1.62, "Bader_charge_e": -0.86}, {"atom": "Si", "depth_Å": 2.35, "off_the_line_by_Å": 1.8, "bonded_to": "4 Si", "its_shortest_bond_Å": 2.33}], "outcome_in_r²SCAN": "The Kr is reflected, and keeps 2.11 eV (8.4% of its energy). Nothing else leaves within 700 fs. Once relaxed, atoms of the slab that have moved by over 1 Å: 1 Si and 4 F (the deepest began 0.5 Å beneath the host's top). The furthest move is 3.11 Å. Bonds between its remaining atoms that are broken: 2 Si–Si and 1 Si–F. New ones: 1 Si–Si and 1 Si–F (1.63 to 2.28 Å).", "the_trajectory_in_r²SCAN": {"fs": 700, "steps": 254, "the_projectile's_greatest_depth_Å": 0.83, "its_closest_approaches_Å": {"F": 1.78, "Si": 2.68}, "what_came_clear": [{"what": "Kr", "through": "the top", "clear_after_fs": 547, "kinetic_energy_far_away_eV": 2.11, "degrees_from_the_normal": 37, "turned_by_degrees": 143, "cost_of_the_rest_of_its_way_when_taken_out_eV": 0.02}], "greatest_kinetic_energy_of_one_of_the_slab's_atoms_eV": {"Si": {"in_the_trajectory": 4.65, "from_a_head-on_collision_of_two_free_atoms": 18.8}, "F": {"in_the_trajectory": 7.23, "from_a_head-on_collision_of_two_free_atoms": 15.07}}, "where_the_energy_is_at_the_end_eV": {"the_motion_of_all_that_left": 2.11, "the_motion_of_all_that_stayed": 4.05, "potential_energy": 6.97, "taken_up_by_friction": 12.42, "lost_by_the_total's_error": -0.55}, "some_steps": {"columns": ["fs", "the projectile's depth, Å", "its kinetic energy, eV", "its nearest atom, Å", "the slab's kinetic energy, eV", "the potential energy, eV"], "rows": [[1.3, -4.28, 25.01, "F 3.38", 0.0, -0.01], [9.8, -3.63, 24.9, "F 2.75", 0.0, 0.11], [18.5, -2.98, 23.58, "F 2.16", 0.07, 1.34], [27.7, -2.34, 17.15, "F 1.79", 2.09, 5.77], [29.8, -2.21, 15.26, "F 1.78", 3.23, 6.53], [40.2, -1.7, 9.09, "F 1.96", 10.41, 5.49], [55.9, -1.11, 6.09, "F 2.28", 11.11, 7.82], [76.8, -0.54, 2.42, "F 2.35", 12.13, 10.51], [235.9, 0.72, 1.31, "F 2.55", 6.75, 14.39], [337.0, -0.27, 2.14, "F 2.89", 7.68, 10.88], [421.0, -1.57, 2.09, "F 2.99", 6.74, 9.69], [541.0, -3.65, 2.13, "F 3.68", 4.41, 9.33], [583.0, null, null, null, 6.11, 6.94], [667.0, null, null, null, 4.71, 6.79]]}}, "the_hardest_collision": {"about": "The step with the greatest force on the projectile, before anything had left. Its potential energy counts from the slab at rest and the projectile far away, and is a single point in each method on r²SCAN's structures. ", "fs": 29.8, "depth_Å": -2.21, "nearest_atom": "F", "distance_Å": 1.78, "r²SCAN_force_eV_per_Å": 18.5, "the_projectile's_kinetic_energy_eV": 15.26, "potential_energy_eV": {"r²SCAN": 6.53, "r²SCAN+rVV10": 6.41, "PBEsol": 6.28, "RPBE": 7.0, "HSE06": 6.51}, "the_methods'_spread": "0.72 eV, which is 3% of the impact's energy"}, "afterwards": {"about": "The slab was relaxed in r²SCAN to forces of 0.06 eV/Å, which can leave a few tenths of an eV of strain. The lasting energy is that of this slab, and of each atom or group that was taken out, relaxed and at rest, over the untouched slab's and the free projectile's. The other methods' are single points on r²SCAN's structures. One k-point couples the damage to its periodic images, so each method's value includes -0.01 eV, by which a shifted 2×2 mesh changes r²SCAN's on the same structures.", "lasting_energy_eV (negative is downhill)": {"r²SCAN": 1.71, "r²SCAN+rVV10": 1.75, "PBEsol": 1.79, "RPBE": 1.58}, "methods_on_its_sign": "they agree", "starting_places_with_no_like_atom_within_1_Å": "1 Si and 4 F", "the_furthest_moves_of_over_1_Å": ["F from 0.38 0.60 0.98 to -1.63 0.62 -1.40", "F from -4.62 -0.41 0.35 to -4.65 -2.32 0.78", "Si from 1.97 3.58 0.00 to 1.75 2.84 1.46", "F from -2.40 0.46 -0.53 to -3.68 -0.01 0.38", "F from 1.20 4.84 0.59 to 1.23 4.32 1.76"]}, "starting_structure": {"about": "36 atoms at and beneath the first contact, relaxed in r²SCAN. All places are in Cartesian Å, with x and y from the aim, and z from the host's top. The line of flight crosses x = y = 0 at z = 2.95.", "cell": [[10.872, 10.872, 0.0], [-10.872, 10.872, 0.0], [0.0, 0.0, 24.9]], "r²SCAN_gap_on_these_k-points_eV": 1.62, "atoms": ["F 0.38 0.60 0.98", "F -2.54 -1.67 0.95", "F 3.35 3.50 0.78", "F 3.62 0.01 0.70", "F 1.20 4.84 0.59", "F 1.09 -2.90 0.53", "F -4.49 2.67 0.50", "F -1.41 4.64 0.39", "F 4.21 -2.55 0.37", "F -4.62 -0.41 0.35", "Si 1.97 3.58 0.00", "Si 1.03 1.49 -0.19", "Si -3.22 -0.88 -0.23", "F -2.96 -4.29 -0.22", "F -2.40 0.46 -0.53", "F 3.19 -4.66 -0.55", "Si 3.11 0.36 -0.78", "F -0.44 -1.37 -0.81", "Si -1.97 -5.40 -0.85", "Si 0.69 -2.52 -0.96", "Si -4.84 2.99 -1.02", "Si 4.85 1.30 -2.12", "Si -0.44 -4.18 -2.14", "Si 2.34 -1.38 -2.16", "Si -3.13 4.01 -2.23", "Si -3.62 -1.88 -2.29", "Si 0.19 1.79 -2.35", "Si 1.89 3.54 -2.37", "Si -4.59 -0.07 -3.47", "Si -1.69 2.68 -3.48", "Si -1.81 -2.81 -3.51", "Si 3.74 -2.72 -3.51", "Si 1.02 -0.02 -3.59", "Si 3.64 2.65 -3.61", "Si -0.45 -1.38 -4.83", "Si 2.35 1.28 -5.00"]}, "notes_on_the_results": {"doubts": ["The total energy rose by up to 0.55 eV (2% of the impact's energy).", "The run reached its limit of time at 700 fs, so more might yet have happened."]}, "run_times": ["r²SCAN relaxation in VASP (176 atoms): 3,871 s on 32 vCPUs (AMD EPYC).", "single points of a free atom or molecule in VASP, in several spin states (r²SCAN) (1 atoms): 33 s on 16 vCPUs (AMD EPYC).", "a leg of a r²SCAN trajectory in VASP, 4 runs (177 atoms): 6,594 to 7,330 s each on 32 vCPUs (AMD EPYC, Intel Xeon).", "single points in VASP (r²SCAN, r²SCAN+rVV10, PBEsol, RPBE), 3 runs (176 to 177 atoms): 600 to 1,862 s each on 32 vCPUs (AMD EPYC, Intel Xeon).", "single points of a free atom or molecule in VASP, in several spin states (r²SCAN, r²SCAN+rVV10, PBEsol, RPBE) (1 atoms): 46 s on 16 vCPUs (AMD EPYC).", "r²SCAN relaxation in VASP, after an impact (176 atoms): 11,969 s on 32 vCPUs (Intel Xeon).", "single point in VASP (r²SCAN), 2 runs (176 atoms): 701 to 1,799 s each on 32 vCPUs (AMD EPYC, Intel Xeon).", "r²SCAN single point in VASP, with Bader's charges by critic2 (176 atoms): 1,008 s on 32 vCPUs (AMD EPYC).", "single points in VASP (r²SCAN, HSE06), 2 runs (176 to 177 atoms): 1,582 to 2,128 s each on 32 vCPUs (AMD EPYC).", "single points of a free atom or molecule in VASP, in several spin states (r²SCAN, HSE06) (1 atoms): 43 s on 16 vCPUs (AMD EPYC)."]}